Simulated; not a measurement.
{"material": "amorphous As₄₈Se₅₂", "family": "chalcogenide glasses", "design": {"Ge": 0, "As": 48, "Sb": 0, "Si": 0, "Ga": 0, "chalcogens": {"Se": 100}}, "nominal_atomic_percent": {"As": 48, "Se": 52.0}, "method": "One small cell of this glass, which a learned potential quenched from the melt. r²SCAN-D3 in the DFT code relaxed the atoms without spin, in a cell whose volume the potential had set, and HSE06 was run on the result. A gap lies between a cell's highest filled and lowest empty levels at Γ. The gap without tail states leaves about four orbitals per hundred atoms out of each band. The formation energy is from the elements' crystals, with no correction. The quench is many orders of magnitude faster than any real melt's, and the glass has no hydrogen or pores, so a deposited film may be denser or lighter. This composition may crystallise or unmix when it is really melted. In tests r²SCAN-D3 lowered the potential's resting cells by 20 to 75 meV/atom, so the potential's structures are approximate.", "check_against_measurements": "None of these values has been checked against measurements.", "atoms_in_the_cell": {"As": 38, "Se": 42}, "shows_crystalline_order": false, "formation_energy_ev_per_atom": -0.016, "r2scan_gap_ev": 1.255, "r2scan_gap_without_tail_states_ev": 1.618, "hse06_gap_ev": 1.686, "hse06_gap_without_tail_states_ev": 2.104, "relaxation": {"converged": true, "steps": 31, "energy_change_ev": -2.581, "largest_force_left_ev_per_angstrom": 0.045}, "structure_from_the_learned_potential": {"cubic_cell_side_angstrom": 13.4, "positions_angstrom": {"As": [[11.802, 1.586, 2.771], [11.588, 1.632, 8.383], [9.703, 5.555, 8.954], [5.613, 6.042, 10.735], [11.91, 3.937, 3.705], [8.706, 7.492, 10.16], [6.866, 7.902, 3.59], [1.082, 4.708, 1.746], [10.696, 12.199, 0.101], [13.298, 9.806, 0.948], [0.989, 7.2, 4.377], [0.192, 8.771, 12.085], [2.032, 2.268, 9.49], [13.167, 4.559, 9.097], [6.499, 5.519, 2.981], [8.94, 12.384, 10.183], [6.205, 10.362, 0.88], [11.891, 9.989, 4.783], [5.8, 9.265, 6.329], [4.562, 8.104, 12.233], [11.437, 6.823, 6.097], [13.251, 2.549, 12.352], [9.139, 1.935, 7.769], [2.098, 0.716, 1.771], [5.408, 0.529, 1.368], [4.314, 1.391, 8.872], [3.443, 7.159, 4.998], [11.795, 9.09, 7.108], [8.926, 3.05, 4.383], [0.909, 0.984, 5.154], [8.258, 3.928, 11.685], [10.122, 9.994, 12.448], [3.931, 11.414, 8.488], [6.217, 4.902, 5.38], [3.639, 13.342, 6.947], [4.531, 8.653, 3.174], [10.329, 12.045, 8.067], [3.116, 3.783, 11.144]], "Se": [[1.262, 13.182, 7.232], [6.198, 9.796, 11.922], [9.176, 6.331, 6.737], [10.624, 0.09, 11.487], [4.426, 12.913, 10.336], [3.583, 12.526, 0.7], [12.317, 3.52, 7.085], [12.094, 4.897, 1.523], [11.878, 9.892, 10.828], [11.954, 0.546, 4.935], [3.839, 2.123, 2.603], [0.891, 4.043, 4.097], [9.537, 9.818, 7.502], [3.778, 8.166, 7.132], [6.619, 3.556, 0.037], [8.831, 5.024, 2.933], [8.319, 6.311, 12.243], [6.606, 2.584, 4.853], [10.946, 7.92, 3.997], [1.679, 12.657, 3.661], [4.775, 10.583, 4.575], [8.919, 13.268, 6.569], [1.937, 10.354, 11.564], [1.231, 0.888, 11.272], [5.538, 1.644, 12.606], [6.581, 7.437, 9.057], [7.562, 12.293, 0.805], [11.665, 3.084, 10.411], [6.224, 11.004, 7.955], [11.867, 6.559, 9.393], [3.829, 4.784, 5.19], [13.109, 12.08, 0.16], [7.798, 8.611, 1.507], [1.027, 4.66, 11.999], [3.215, 8.769, 10.366], [0.877, 9.596, 4.599], [7.95, 1.126, 9.702], [9.397, 1.474, 2.609], [6.784, 3.98, 9.817], [1.597, 7.062, 2.031], [11.064, 8.932, 0.99], [3.575, 5.492, 9.538]]}}, "structure_relaxed_by_dft": {"cubic_cell_side_angstrom": 13.4, "positions_angstrom": {"As": [[11.674, 1.654, 3.058], [11.821, 1.581, 7.682], [9.576, 5.446, 8.934], [5.57, 6.622, 11.536], [11.584, 4.074, 3.56], [9.199, 7.301, 10.584], [6.43, 7.448, 3.831], [0.911, 4.407, 1.449], [10.482, 12.495, 0.017], [13.011, 9.718, 0.735], [0.686, 7.15, 3.861], [13.361, 9.014, 11.802], [2.472, 2.458, 9.514], [13.357, 4.467, 8.892], [5.91, 5.203, 2.984], [8.943, 12.528, 9.978], [5.374, 10.28, 1.559], [11.988, 9.738, 4.492], [6.467, 9.206, 6.461], [4.016, 8.416, 12.341], [11.815, 6.859, 6.764], [13.179, 2.452, 11.943], [9.323, 1.753, 7.182], [2.025, 1.154, 1.671], [5.534, 0.614, 1.314], [4.669, 1.341, 9.213], [3.344, 6.955, 6.111], [12.06, 9.329, 6.967], [8.617, 2.999, 4.266], [1.229, 1.354, 5.397], [8.324, 3.668, 11.376], [9.824, 10.301, 12.456], [4.132, 11.466, 8.24], [6.005, 4.516, 5.36], [4.04, 0.262, 7.042], [4.06, 8.15, 4.023], [10.395, 12.016, 7.977], [3.239, 3.831, 11.441]], "Se": [[1.666, 13.305, 7.298], [5.564, 10.22, 12.58], [9.376, 6.566, 6.817], [10.651, 0.232, 11.305], [4.384, 12.641, 10.352], [3.515, 12.877, 0.701], [12.202, 3.791, 6.816], [11.648, 4.462, 1.233], [11.47, 10.033, 10.734], [12.282, 0.553, 5.281], [3.404, 3.031, 1.836], [0.602, 4.001, 3.837], [9.736, 9.784, 7.413], [5.191, 7.408, 7.577], [6.274, 3.463, 12.602], [8.244, 4.759, 2.595], [9.073, 5.792, 12.379], [6.385, 2.206, 4.733], [11.651, 7.479, 3.653], [2.208, 13.32, 3.783], [4.688, 10.172, 5.145], [9.133, 12.999, 6.206], [1.63, 10.686, 11.371], [1.391, 0.954, 11.032], [6.18, 1.102, 12.408], [6.92, 8.028, 10.18], [6.964, 12.078, 1.769], [11.714, 3.129, 10.09], [6.47, 10.951, 8.089], [12.488, 6.72, 9.087], [3.617, 4.586, 5.631], [12.799, 12.106, 0.576], [6.883, 8.385, 1.661], [0.901, 4.612, 11.815], [3.082, 9.194, 10.269], [0.992, 9.559, 4.135], [8.056, 1.173, 9.17], [9.348, 1.211, 2.811], [7.407, 4.483, 9.27], [1.407, 6.803, 1.576], [10.733, 9.026, 0.844], [3.908, 5.64, 10.017]]}}, "run_times": ["a learned potential's quench at 0.5 K/ps in LAMMPS, 4 melts to a run, 4 runs (400 atoms): 4,212 to 5,400 s each on 4 vCPUs (AMD EPYC, Intel Xeon).", "a learned potential's quench of 6 small cells in LAMMPS (79 atoms): 334 s on 4 vCPUs (AMD EPYC).", "r²SCAN-D3 relaxation, 6 runs (79 to 80 atoms): 153 to 408 s each on 16 vCPUs (AMD EPYC).", "r²SCAN-D3 single point, 6 runs (79 to 80 atoms): 9 to 13 s each on 16 vCPUs (AMD EPYC).", "HSE06 single point, 6 runs (79 to 80 atoms): 24 to 154 s each on 16 vCPUs (AMD EPYC, Intel Xeon)."]}